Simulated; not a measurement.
{"property": "local vibrational modes of a defect", "host": "cubic BN", "formula": "BN", "defect": "C on a site of N paired with O on a site of N", "symbol": "C_N–O_N", "charge": "+1", "space_group_of_the_host": "F-43m", "series": ["Local modes of C on a site of N paired with another defect, in cubic BN", "Local modes of C_N–O_N in cubic BN, by charge", "Local modes of C_N–O_N(+1) across hosts"], "method": "Every value is calculated by DFT, and not measured, in the plane-wave PAW program VASP 6.6.1, and is in the meta-GGA r²SCAN unless it's under another method's name. The cell has 216 sites, on the lattice of r²SCAN in our DFT code, with one mean-value k-point, a cutoff of 500 eV and the PAW files B_GW, C_GW_new, N_GW_new and O_GW_new. Its charge has a uniform background, and its forces no correction for that. Each run began with a rough one in PBEsol, from neutral atoms, whose mismatch in charge can set off a BRMIX warning there. The form and spin that it starts from were the lowest at this charge in HSE06, in a search of many sites, shapes and spins in our DFT code, on an earlier build, in which this charge is stable for some Fermi levels. That leaves out states whose carrier spreads into the host's bands. Such a search misses a lower form in about 4% of cases. r²SCAN relaxed that start, and moved each light atom (C#1 and O#2) by ±0.02 Å along three axes. The other force constants began as the perfect supercell's in r²SCAN, with guessed springs for new bonds. Those that a local mode needs were then calculated, by further moves along it, until at least 95% of it lay along calculated moves. That analysis is by our own code. To compare methods, r²SCAN, the screened hybrid HSE06 and the GGAs PBEsol and RPBE were each set to relax the defect in a cell of 96 sites with one k-point, and to move one light atom there along its stiffest axis. All keep that one lattice. Each method's own would change its values. There is no dispersion term, spin–orbit coupling, temperature or zero-point expansion of the lattice.", "lab_check": "For modes of heavier atoms, r²SCAN passed a check against 45 measured lines in semiconductors, with none in an oxide. It found no mode for one. Its harmonic values of the rest were 2.0% off on average and 9% at worst, and its changes between defects in one host were 8% off, with the right sign in 269 of the 270 that were over 3%. HSE06 was about 2% off, and PBEsol and RPBE 3 to 4% too low. Over both H and heavier atoms, 45 isotope shifts were 4.6% off. Most of the measured lines were read in abstracts, reviews and tables, and no mode in a gap of the host's bands was among them.", "known_error": "Most defects' modes in such crystals differ by under 3% between this cell and a smaller one. But among those for which the smaller was given up, as here, they differed by up to 15%, and no cell larger than this one was tried. Harder PAW files at 950 eV changed 115 defects' modes by 0.5% on average and 7% at most. Moving every atom changed three defects' by at most 0.2%. A mode near a band's edge can count as local in one cell and not in another, and one can be missed if it's weakly localised, above all in a gap, or if it lies mostly on a displaced neighbour. Under 1,000 cm⁻¹ HSE06's values, which come from its forces, are now and then rough. ", "definitions": "A local mode here lies outside the perfect crystal's phonon bands (over 1% above their top, or in a gap and 2.5% clear of them), and has at least 30% of its kinetic energy on the light atoms and their neighbours. The defect's other atoms may have modes of their own, which are given apart, and only where they were calculated and lie over 2% above the bands. The point group is that of the atoms within about 3 Å of the defect, to 0.05 Å. Modes that it makes degenerate are given as one, at their mean, since the cell's shape and its k-points can split them, and can lower the point group too. Wavenumbers are harmonic unless they're called anharmonic, and are for each element's commonest isotope. Whether a mode shows in infrared absorption or Raman scattering isn't calculated. A light atom's force constants and own wavenumbers are with every other atom held, along its three principal axes, and aren't lines of a spectrum. Its quartiles are those of the wavenumbers among which its kinetic energy along that axis is shared once all atoms move. Inside the host's bands these are rough, since they rest mostly on the perfect crystal's force constants, and are no sharp lines. A small v is a vacancy.", "notes": ["In the search this charge was not stable in r²SCAN, so it may not occur in equilibrium.", "A smaller cell, of 96 sites, was tried first and given up. A light atom's bond came out 6.6% off the search's."], "structure_in_r²SCAN": {"shape": "One C lies on a 4-fold site of N, with 4 B at 1.53 to 1.68 Å. One O lies on a 4-fold site of N, with 4 B at 1.61 to 1.68 Å. Those two atoms are 2.58 Å apart.", "point_group": "C1, but within 0.15 Å of Cs", "atoms_Å": {"C#1": "0.000 0.000 0.000", "O#2": "-1.858 1.792 -0.034", "B#3": "-0.891 0.816 0.937", "B#4": "0.877 0.864 -0.962", "B#5": "0.874 -0.977 0.870", "B#6": "-2.781 2.716 0.910", "B#7": "-2.777 0.827 -0.975", "B#8": "-0.881 2.717 -0.986", "B#9": "-0.950 -0.984 -0.967"}, "largest_force_left_eV/Å": 0.004}, "electrons_in_r²SCAN": {"net_spin_μB": 1, "moments_in_the_atoms'_spheres_μB": {"C#1": 0.21, "B#9": 0.08}, "least_gap_within_one_spin_at_the_k_point_eV": 0.51, "energies_of_other_net_spins_above_it_unrelaxed_with_96_sites_and_one_k_point_eV": {"3 μB": 5.57}}, "top_of_the_host's_phonon_bands_in_r²SCAN": "1312 cm⁻¹, from the force constants of a perfect cell of 216 sites. Those lack the long-range field of the longest longitudinal optical waves, which may lie higher, or in a gap. Without that field a gap among the optical bands can also close, and a mode in it then isn't listed.", "local_modes": "In r²SCAN none was found about C#1 and O#2, whose motion is shared among the host's own modes, or only weakly localised.", "light_atoms_in_r²SCAN": [{"atom": "C#1", "neighbours_Å": {"B#3": 1.53, "B#4": 1.563, "B#5": 1.573, "B#9": 1.675}, "principal_axes": [{"axis": "-0.70 0.38 0.60", "force_constant_eV/Å²": 43.5, "own_wavenumber_cm⁻¹": 993, "quartiles_cm⁻¹": [640, 1040, 1230]}, {"axis": "0.01 0.85 -0.53", "force_constant_eV/Å²": 34.4, "own_wavenumber_cm⁻¹": 883, "quartiles_cm⁻¹": [620, 930, 1040]}, {"axis": "0.72 0.37 0.59", "force_constant_eV/Å²": 25.6, "own_wavenumber_cm⁻¹": 761, "quartiles_cm⁻¹": [600, 690, 850]}]}, {"atom": "O#2", "neighbours_Å": {"B#6": 1.611, "B#7": 1.631, "B#8": 1.648, "B#3": 1.682}, "principal_axes": [{"axis": "-0.53 0.68 0.50", "force_constant_eV/Å²": 24.2, "own_wavenumber_cm⁻¹": 641, "quartiles_cm⁻¹": [550, 600, 670]}, {"axis": "0.82 0.56 0.11", "force_constant_eV/Å²": 22.8, "own_wavenumber_cm⁻¹": 623, "quartiles_cm⁻¹": [540, 570, 660]}, {"axis": "0.20 -0.47 0.86", "force_constant_eV/Å²": 21.4, "own_wavenumber_cm⁻¹": 603, "quartiles_cm⁻¹": [470, 550, 630]}]}], "own_wavenumber_of_C#1_along_its_stiffest_axis": {"by_method_with_96_sites_and_one_k_point_cm⁻¹": {"r²SCAN": 978, "HSE06": 968, "PBEsol": 969, "RPBE": 978}, "methods'_range_as_%_of_their_mean": 1.0}, "bonds_by_method_with_96_sites_and_one_k_point_Å": {"mean from C#1 to B#3, B#4 and B#5": {"r²SCAN": 1.588, "HSE06": 1.61, "PBEsol": 1.581, "RPBE": 1.58}, "mean from O#2 to B#6, B#7 and B#8": {"r²SCAN": 1.628, "HSE06": 1.627, "PBEsol": 1.623, "RPBE": 1.626}}, "host_crystal": {"primitive_cell_Å": ["1.8049 -1.8049 0.0000", "-1.8049 0.0000 -1.8049", "1.8049 1.8049 0.0000"], "supercell_matrices": {"216 sites": [[-3, 0, 3], [-3, 0, -3], [-3, -6, -3]], "96 sites": [[2, -2, 0], [4, 3, 3], [-2, 1, 3]]}}, "run_times": ["r²SCAN relaxation, force constants and local modes, in VASP, in the small cell (96 atoms): 1,454 s on 16 vCPUs (AMD EPYC).", "r²SCAN relaxation, force constants and local modes, in VASP, in the main cell (216 atoms): 4,228 s on 32 vCPUs (AMD EPYC).", "r²SCAN relaxation and displacements, in VASP, in the small cell (96 atoms): 949 s on 16 vCPUs (Intel Xeon).", "HSE06 relaxation and displacements, in VASP, in the small cell (96 atoms): 1,165 s on 32 vCPUs (AMD EPYC).", "PBEsol relaxation and displacements, in VASP, in the small cell (96 atoms): 312 s on 16 vCPUs (Intel Xeon).", "RPBE relaxation and displacements, in VASP, in the small cell (96 atoms): 256 s on 16 vCPUs (Intel Xeon).", "r²SCAN single point at another spin, in VASP, in the small cell (96 atoms): 79 s on 16 vCPUs (AMD EPYC)."]}